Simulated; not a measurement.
{"series": "Substitutional Ge at the 1/2⟨110⟩ 60° dislocation in fcc elements", "what_changes": "the host", "about": "These values are gathered from the members' own records, and the series may have further members that aren't given here. A pair of members is compared in the methods that have both. The methods disagree on it if two put it in opposite orders, each by more than any stated margin, and it's otherwise too close to tell if one is within that margin. Signs are counted likewise. A percentage is null where the mean size is within the margin. Agreement between methods doesn't show that they're right.", "quantities": [{"quantity": "the binding energy at the best place found, in eV (positive for attraction)", "methods_and_checks": ["Plane-wave PAW DFT, on periodic arrays of dislocations 1 to 4 nm apart. PBEsol relaxed the structures, or RPBE those of Fe, Co and Ni, and the other methods are single points. This kind of calculation narrowly missed its check against measurements. r²SCAN gave 9 of 13 bindings within a factor of 1.5 (median error 18%), while H in Al, N in Fe, O in Ta and Ag in Al were 36 to 70% too weak. Differences between like cases had 13 of 16 signs right, but a median error of 53%, where 50% was allowed. That covers only the hosts Al, Fe, Ni, Cu, Ag, Ta and W."], "members": [{"member": "Al", "PBEsol": 0.14, "r²SCAN": 0.18}, {"member": "Cu", "RPBE": 0.1}, {"member": "Rh", "r²SCAN": 0.4}, {"member": "Ir"}, {"member": "Pt"}, {"member": "Au", "note": "Its record lists doubts.", "r²SCAN": 0.13, "RPBE": 0.06}]}]}